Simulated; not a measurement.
{"material": "Amm2 BaTiO₃(100) on R-3m AgScO₂(01-12)", "family": "junctions of semiconductors and insulators", "design": {"substrate": "AgScO2", "film": "BaTiO3 Amm2", "fit": 1}, "method": "One abrupt interface between two stoichiometric slabs in vacuum, at 0 K, with the film strained to the substrate. Indices are on the axes of each space group's standard setting. Each crystal was relaxed beforehand in r²SCAN+rVV10 in VASP. The learned potential PET-MAD ranked its faces and endings, and with D3 chose the arrangement, and but for magnetic metals and some other magnets set the film's thinning and inner displacements and each slab's far face, which DFT holds as they are. r²SCAN+rVV10 in our DFT code (PAW, 480 eV, dipole correction) relaxed up to 6 Å on each side of the interface, and the same atoms of each slab alone, for up to three pairs of endings. The values are those of the pair with the highest work of separation less the cost of its two cuts, which is the potential's less what the bare slabs gain in DFT. Band edges are those of the unstrained bulk crystals in HSE06, plus any spin–orbit shift from r²SCAN in VASP, lined up by the atoms' potentials in each slab's middle, and followed to the interface along any field there.", "check_against_measurements": {"summary": "The valence offsets were compared with published measurements on 103 pairs, whatever face was measured, and the conduction offsets on 40, many of them derived from measured gaps. They were 0.91 and 0.93 eV off (root mean square). Half of the valence offsets were within 0.38 eV, but 19 missed by over 1 eV, and the worst by 3.9 eV. Sorted afterwards, those with a face that is said to be made neutral by a partly filled plane, or with a warning of a field, did no better than predicting no change, and those with a gap of over 6 eV were about 1.2 eV off. The work and the dipole are unchecked. About a fifth of the library was added after this comparison: most of its magnets, ordered alloys and semimetals, every crystal of over 24 atoms, and those with Pr, Nd or a noble gas.", "properties": {"valence offset": {"bar": "missed, with a mean error in a change of 0.92 eV, against a bar of 0.35 and 1.76 for predicting no change", "least_change_taken_as_resolved": "0.95 eV"}, "conduction offset": {"bar": "missed, with a mean error in a change of 0.70 eV, against a bar of 0.35 and 1.42 for predicting no change", "least_change_taken_as_resolved": "0.95 eV"}}}, "known_limit": "Our DFT code often warns that a k-mesh, which is shifted off Γ, lacks the crystal's symmetry. For 107 bulk crystals with that warning, the HSE06 gaps were within 0.1 eV of VASP's. Its effect on the slabs is untested.", "warnings": ["Nothing tests how far the two crystals would react in time, or whether this interface could be grown. Other faces, endings or oxygen contents can give very different values."], "substrate": {"formula": "AgScO2", "space_group": "R-3m", "lattice_lengths_A": [3.199, 3.199, 18.572], "face": "(01-12)", "cells_in_the_ending": 1, "outer_planes_before_relaxing": "O, AgSc at 0.6 Å, O at 1.2 Å, O at 2.7 Å", "on_the_relaxed_bare_face": "each element's outermost atom lies at a depth of 0.0 Å for O, 0.6 Å for Sc and 0.6 Å for Ag", "hse06_gap_eV": 3.52, "r2scan_rvv10_gap_without_spin_orbit_coupling_eV": 2.52, "spin_orbit_coupling_included": true, "bare_ionisation_energy_eV": 6.1, "bare_electron_affinity_eV": 2.58}, "film": {"formula": "BaTiO3", "space_group": "Amm2", "lattice_lengths_A": [3.972, 5.668, 5.683], "face": "(100)", "cells_in_the_ending": 1, "outer_planes_before_relaxing": "TiO₂, BaO at 2.0 Å", "on_the_relaxed_bare_face": "each element's outermost atom lies at a depth of 0.0 Å for O, 0.1 Å for Ti and 1.9 Å for Ba", "note": "The lattice lengths are the unstrained crystal's, and the bare levels the strained film's.", "hse06_gap_eV": 3.52, "r2scan_rvv10_gap_without_spin_orbit_coupling_eV": 2.44, "spin_orbit_coupling_included": true, "bare_ionisation_energy_eV": 7.46, "bare_electron_affinity_eV": 3.94}, "fit": "5 cells of BaTiO₃(100) on 4 of AgScO₂(01-12), with [013] along [4-1-3-1], in 82.7 Å² and 237 atoms; the film is strained by +1.7% and +0.9% in the plane and −0.6% along its normal", "values": {"valence_offset_eV": -1.27, "conduction_offset_eV": -1.28, "work_of_separation_J_per_m2": 1.27, "shortest_distance_across_A": 1.93, "interface_dipole_eV": 0.09, "alignment": "staggered (type II), with the lower conduction edge in BaTiO₃ and the higher valence edge in AgScO₂"}, "standard_errors": {}, "definitions": {"valence_offset_eV": "The film's valence edge less the substrate's.", "conduction_offset_eV": "The film's conduction edge less the substrate's.", "work_of_separation_J_per_m2": "The energy to part the interface into two relaxed slabs, with the film still strained.", "shortest_distance_across_A": "The shortest distance between an atom of the substrate and one of the film.", "interface_dipole_eV": "How far joining raises the film's levels against the substrate's, from where a common vacuum level puts them."}, "search": ["the learned potential PET-MAD, with D3's dispersion, relaxed 32 placings of 2 pairs of endings, and has a work of separation of 1.36 J/m² for this one", "AgScO₂ ends, before relaxing and in one cell of its face, in O, AgSc at 0.6 Å, O at 1.2 Å, O at 2.7 Å", "BaTiO₃ ends, before relaxing and in one cell of its face, in TiO₂, BaO at 2.0 Å"], "other_endings": ["in the same DFT with BaTiO₃ ending in BaO, TiO₂ at 2.0 Å, which ranks 0.60 J/m² behind: valence offset +0.27 eV, conduction offset +0.26 eV, dipole −1.78 eV and work of separation 0.67 J/m², with a bare ionisation energy of 4.05 eV for BaTiO₃ and O–Sc nearest across (its joined cell's furthest atom, of O, moved 0.75 Å; less sure, for a field in a slab and the start of a reaction or of mixing)"], "bonding": "shortest distance across 1.93 Å (Ti–O, the film's atom first); contacts within 1.17 times their covalent radii and 0.7 Å of both atoms' shortest: Ti–O 3.6 per nm² at 1.93–2.04 Å, O–Sc 4.8 per nm² at 2.14–2.30 Å, Ti–Ag 2.4 per nm² at 3.13–3.37 Å", "structure": {"cell_A": [[6.399, 6.46, 0.0], [-6.399, 6.46, 0.0], [0.0, 0.0, 50.4]], "symbols": "O Ag Sc O O Ag Sc O O Ag Sc O O Ag Sc O O Ag Sc O O Ag Sc O O Ag Sc O O Ag Sc O O Ag Sc O O Ag Sc O O Ag Sc O O Ag Sc O O Ag Sc O O Ag Sc O O Ag Sc O O Ag Sc O O Ag Sc O O Ag Sc O O Ag Sc O O Ag Sc O O Ag Sc O O Ag Sc O O Ag Sc O O Ag Sc O O Ag Sc O O Ag Sc O O Ag Sc O O Ag Sc O Ba O Ti O O Ba O Ti O O Ba O Ti O O Ba O Ti O O Ba O Ti O O Ba O Ti O O Ba O Ti O O Ba O Ti O O Ba O Ti O O Ba O Ti O O Ba O Ti O O Ba O Ti O O Ba O Ti O O Ba O Ti O O Ba O Ti O O Ba O Ti O O Ba O Ti O O Ba O Ti O O Ba O Ti O O Ba O Ti O O Ba O Ti O O Ba O Ti O O Ba O Ti O O Ba O Ti O O Ba O Ti O O", "substrate_atoms": 112, "positions_from_the_learned_potential_A": [[-0.0, 10.08, 6.94], [-0.0, 8.11, 7.52], [-1.6, 11.14, 7.53], [0.0, 12.54, 7.97], [-1.6, 10.93, 9.55], [-1.6, 8.95, 10.13], [-0.0, 12.22, 10.05], [-1.6, 6.96, 10.66], [-0.0, 11.73, 12.12], [-0.0, 9.75, 12.71], [-1.6, 6.52, 12.71], [-0.0, 7.77, 13.31], [4.8, 6.06, 14.78], [-1.6, 10.54, 15.37], [-0.0, 7.31, 15.37], [-1.6, 8.56, 15.96], [-3.2, 6.86, 17.43], [-0.0, 11.34, 18.02], [-1.6, 8.11, 18.02], [-0.0, 9.36, 18.62], [-1.57, 7.69, 20.08], [4.78, 5.68, 20.66], [0.02, 8.95, 20.7], [-1.58, 10.19, 21.31], [-3.16, 8.51, 22.68], [-3.22, 6.49, 22.95], [-1.61, 9.74, 23.36], [0.1, 10.93, 23.87], [3.2, 3.62, 6.94], [-3.2, 8.11, 7.52], [1.6, 4.68, 7.53], [3.2, 6.08, 7.97], [1.6, 4.47, 9.55], [1.6, 2.49, 10.13], [3.2, 5.76, 10.05], [-4.8, 6.96, 10.66], [3.2, 5.27, 12.12], [3.2, 3.29, 12.71], [-4.8, 6.52, 12.71], [-3.2, 7.77, 13.31], [1.6, 6.06, 14.78], [1.6, 4.08, 15.37], [-3.2, 7.31, 15.37], [1.6, 2.1, 15.96], [0.0, 0.4, 17.43], [3.2, 4.88, 18.02], [1.6, 1.65, 18.02], [-3.2, 9.36, 18.62], [-4.8, 7.63, 20.07], [1.59, 5.66, 20.62], [-3.19, 8.92, 20.66], [1.59, 3.65, 21.15], [-0.1, 1.98, 22.7], [-6.35, 6.42, 23.1], [1.5, 3.21, 23.22], [3.1, 4.36, 23.88], [-3.2, 3.62, 6.94], [3.2, 8.11, 7.52], [1.6, 11.14, 7.53], [-3.2, 6.08, 7.97], [1.6, 10.93, 9.55], [1.6, 8.95, 10.13], [-3.2, 5.76, 10.05], [1.6, 6.96, 10.66], [-3.2, 5.27, 12.12], [-3.2, 3.29, 12.71], [1.6, 6.52, 12.71], [3.2, 7.77, 13.31], [-4.8, 6.06, 14.78], [1.6, 10.54, 15.37], [3.2, 7.31, 15.37], [1.6, 8.56, 15.96], [0.0, 6.86, 17.43], [-3.2, 4.88, 18.02], [1.6, 8.11, 18.02], [3.2, 9.36, 18.62], [1.59, 7.67, 20.09], [-4.79, 5.63, 20.64], [3.19, 8.89, 20.71], [1.63, 10.13, 21.36], [-0.01, 8.52, 22.75], [0.02, 6.51, 23.07], [1.64, 9.58, 23.48], [-3.08, 4.66, 23.91], [-0.0, 3.62, 6.94], [-0.0, 1.65, 7.52], [-1.6, 4.68, 7.53], [0.0, 6.08, 7.97], [-1.6, 4.47, 9.55], [-1.6, 2.49, 10.13], [-0.0, 5.76, 10.05], [4.8, 6.96, 10.66], [-0.0, 5.27, 12.12], [-0.0, 3.29, 12.71], [4.8, 6.52, 12.71], [-0.0, 1.31, 13.31], [-1.6, 6.06, 14.78], [-1.6, 4.08, 15.37], [-0.0, 0.85, 15.37], [-1.6, 2.1, 15.96], [3.2, 6.86, 17.43], [-0.0, 4.88, 18.02], [-1.6, 1.65, 18.02], [-0.0, 2.9, 18.62], [4.78, 7.64, 20.07], [-1.59, 5.67, 20.58], [-0.02, 2.42, 20.65], [-1.63, 3.69, 21.18], [3.24, 8.47, 22.82], [3.16, 6.4, 23.27], [-1.55, 3.44, 23.27], [0.06, 4.55, 23.45], [-1.16, 8.28, 43.4], [-2.51, 5.56, 43.46], [-2.43, 5.74, 41.58], [-3.1, 7.5, 41.57], [-0.6, 6.24, 41.56], [-1.17, 8.26, 39.55], [-2.5, 5.57, 39.56], [-2.41, 5.76, 37.6], [-3.11, 7.46, 37.6], [-0.63, 6.22, 37.6], [-1.17, 8.26, 35.62], [-2.5, 5.57, 35.63], [-2.41, 5.76, 33.65], [-3.11, 7.46, 33.65], [-0.63, 6.22, 33.65], [-1.17, 8.26, 31.68], [-2.5, 5.57, 31.68], [-2.41, 5.73, 29.67], [-3.09, 7.44, 29.64], [-0.61, 6.2, 29.7], [-1.26, 8.22, 27.63], [-2.43, 5.42, 27.71], [-2.58, 5.52, 25.68], [-2.98, 7.16, 25.66], [-0.5, 6.22, 25.81], [0.12, 4.4, 43.4], [-1.23, 1.68, 43.46], [-1.15, 1.86, 41.58], [-1.82, 3.62, 41.57], [0.68, 2.36, 41.56], [0.11, 4.38, 39.55], [-1.22, 1.69, 39.56], [-1.13, 1.89, 37.6], [-1.83, 3.59, 37.6], [0.65, 2.35, 37.6], [0.11, 4.38, 35.62], [-1.22, 1.69, 35.63], [-1.13, 1.89, 33.65], [-1.83, 3.59, 33.65], [0.65, 2.35, 33.65], [0.11, 4.38, 31.68], [-1.22, 1.69, 31.68], [-1.11, 1.87, 29.77], [-1.82, 3.56, 29.73], [0.68, 2.34, 29.69], [0.05, 4.29, 27.62], [-1.18, 1.72, 27.75], [-1.45, 1.51, 25.93], [-1.54, 3.25, 25.47], [1.45, 2.57, 25.25], [-5.0, 6.98, 43.4], [0.05, 10.73, 43.46], [0.13, 10.9, 41.58], [5.85, 6.2, 41.57], [-4.44, 4.95, 41.56], [-5.01, 6.97, 39.55], [0.06, 10.73, 39.56], [0.15, 10.93, 37.6], [5.85, 6.17, 37.6], [-4.47, 4.93, 37.6], [-5.01, 6.97, 35.62], [0.06, 10.74, 35.63], [0.15, 10.93, 33.65], [5.85, 6.17, 33.65], [-4.47, 4.93, 33.65], [-5.01, 6.97, 31.68], [0.06, 10.74, 31.68], [0.16, 10.93, 29.71], [5.87, 6.2, 29.72], [-4.45, 4.93, 29.68], [-4.91, 7.06, 27.58], [-0.02, 10.67, 27.78], [0.11, 10.98, 25.81], [5.9, 6.27, 25.86], [-4.49, 4.9, 26.03], [2.68, 9.57, 43.4], [1.33, 6.85, 43.46], [1.41, 7.03, 41.58], [0.74, 8.79, 41.57], [3.24, 7.53, 41.56], [2.67, 9.55, 39.55], [1.34, 6.86, 39.56], [1.43, 7.06, 37.6], [0.73, 8.75, 37.6], [3.21, 7.52, 37.6], [2.67, 9.55, 35.62], [1.34, 6.86, 35.63], [1.43, 7.06, 33.65], [0.73, 8.75, 33.65], [3.21, 7.52, 33.65], [2.67, 9.55, 31.68], [1.34, 6.86, 31.68], [1.37, 7.07, 29.76], [0.73, 8.78, 29.77], [3.2, 7.5, 29.71], [2.59, 9.5, 27.73], [1.24, 7.06, 27.78], [1.19, 6.93, 25.94], [1.02, 8.74, 25.43], [3.29, 7.43, 25.88], [3.96, 5.69, 43.4], [2.61, 2.97, 43.46], [2.69, 3.15, 41.58], [2.01, 4.91, 41.57], [-1.88, 10.11, 41.56], [3.95, 5.68, 39.55], [2.62, 2.98, 39.56], [2.71, 3.18, 37.6], [2.01, 4.88, 37.6], [-1.91, 10.1, 37.6], [3.95, 5.68, 35.62], [2.62, 2.98, 35.63], [2.71, 3.18, 33.65], [2.01, 4.88, 33.65], [-1.91, 10.1, 33.65], [3.95, 5.68, 31.68], [2.62, 2.98, 31.68], [2.7, 3.18, 29.71], [1.99, 4.89, 29.68], [-1.92, 10.11, 29.76], [3.95, 5.66, 27.9], [2.73, 3.07, 27.7], [2.81, 3.59, 25.77], [2.03, 5.18, 26.11], [-1.64, 9.94, 25.64]], "relaxed_positions_A": [[-0.0, 10.08, 6.94], [-0.0, 8.11, 7.52], [-1.6, 11.14, 7.53], [0.0, 12.54, 7.97], [-1.6, 10.93, 9.55], [-1.6, 8.95, 10.13], [-0.0, 12.22, 10.05], [-1.6, 6.96, 10.66], [0.0, 11.73, 12.12], [0.0, 9.75, 12.71], [-1.6, 6.52, 12.71], [0.0, 7.77, 13.31], [4.8, 6.06, 14.78], [-1.6, 10.54, 15.37], [0.0, 7.31, 15.37], [-1.6, 8.56, 15.96], [-3.2, 6.86, 17.43], [0.0, 11.34, 18.02], [-1.6, 8.11, 18.02], [0.0, 9.36, 18.62], [-1.57, 7.68, 20.08], [4.78, 5.67, 20.66], [0.02, 8.95, 20.69], [-1.58, 10.18, 21.32], [-3.15, 8.5, 22.68], [-3.22, 6.47, 22.95], [-1.6, 9.72, 23.36], [0.1, 10.92, 23.88], [3.2, 3.62, 6.94], [-3.2, 8.11, 7.52], [1.6, 4.68, 7.53], [3.2, 6.08, 7.97], [1.6, 4.47, 9.55], [1.6, 2.49, 10.13], [3.2, 5.76, 10.05], [-4.8, 6.96, 10.66], [3.2, 5.27, 12.12], [3.2, 3.29, 12.71], [-4.8, 6.52, 12.71], [-3.2, 7.77, 13.31], [1.6, 6.06, 14.78], [1.6, 4.08, 15.37], [-3.2, 7.31, 15.37], [1.6, 2.1, 15.96], [0.0, 0.4, 17.43], [3.2, 4.88, 18.02], [1.6, 1.65, 18.02], [-3.2, 9.36, 18.62], [-4.8, 7.62, 20.07], [1.59, 5.65, 20.62], [-3.19, 8.91, 20.66], [1.59, 3.64, 21.16], [-0.11, 1.97, 22.71], [-6.35, 6.41, 23.09], [1.5, 3.19, 23.22], [3.1, 4.34, 23.89], [-3.2, 3.62, 6.94], [3.2, 8.11, 7.52], [1.6, 11.14, 7.53], [-3.2, 6.08, 7.97], [1.6, 10.93, 9.55], [1.6, 8.95, 10.13], [-3.2, 5.76, 10.05], [1.6, 6.96, 10.66], [-3.2, 5.27, 12.12], [-3.2, 3.29, 12.71], [1.6, 6.52, 12.71], [3.2, 7.77, 13.31], [-4.8, 6.06, 14.78], [1.6, 10.54, 15.37], [3.2, 7.31, 15.37], [1.6, 8.56, 15.96], [0.0, 6.86, 17.43], [-3.2, 4.88, 18.02], [1.6, 8.11, 18.02], [3.2, 9.36, 18.62], [1.59, 7.66, 20.09], [-4.79, 5.62, 20.64], [3.19, 8.88, 20.71], [1.63, 10.12, 21.37], [-0.0, 8.5, 22.75], [0.03, 6.5, 23.06], [1.65, 9.56, 23.47], [-3.09, 4.65, 23.92], [-0.0, 3.62, 6.94], [-0.0, 1.65, 7.52], [-1.6, 4.68, 7.53], [0.0, 6.08, 7.97], [-1.6, 4.47, 9.55], [-1.6, 2.49, 10.13], [-0.0, 5.76, 10.05], [4.8, 6.96, 10.66], [0.0, 5.27, 12.12], [0.0, 3.29, 12.71], [4.8, 6.52, 12.71], [0.0, 1.31, 13.31], [-1.6, 6.06, 14.78], [-1.6, 4.08, 15.37], [0.0, 0.85, 15.37], [-1.6, 2.1, 15.96], [3.2, 6.86, 17.43], [0.0, 4.88, 18.02], [-1.6, 1.65, 18.02], [0.0, 2.9, 18.62], [4.78, 7.64, 20.07], [-1.59, 5.67, 20.58], [-0.02, 2.42, 20.64], [-1.63, 3.69, 21.18], [3.25, 8.45, 22.82], [3.16, 6.38, 23.26], [-1.55, 3.43, 23.27], [0.07, 4.54, 23.45], [-1.17, 8.27, 43.41], [-2.51, 5.55, 43.46], [-2.43, 5.73, 41.58], [-3.11, 7.49, 41.57], [-0.61, 6.23, 41.57], [-1.18, 8.25, 39.56], [-2.51, 5.56, 39.56], [-2.41, 5.76, 37.6], [-3.11, 7.45, 37.61], [-0.64, 6.22, 37.61], [-1.18, 8.25, 35.63], [-2.51, 5.56, 35.63], [-2.41, 5.76, 33.66], [-3.11, 7.45, 33.66], [-0.64, 6.22, 33.66], [-1.18, 8.25, 31.68], [-2.51, 5.56, 31.68], [-2.42, 5.72, 29.67], [-3.1, 7.44, 29.65], [-0.61, 6.2, 29.7], [-1.27, 8.21, 27.64], [-2.44, 5.41, 27.72], [-2.61, 5.5, 25.68], [-2.98, 7.15, 25.67], [-0.49, 6.23, 25.82], [0.11, 4.39, 43.41], [-1.23, 1.67, 43.46], [-1.15, 1.85, 41.58], [-1.83, 3.61, 41.57], [0.67, 2.35, 41.57], [0.1, 4.38, 39.56], [-1.23, 1.68, 39.56], [-1.13, 1.88, 37.6], [-1.83, 3.58, 37.61], [0.64, 2.34, 37.61], [0.1, 4.38, 35.63], [-1.23, 1.68, 35.63], [-1.13, 1.88, 33.66], [-1.83, 3.58, 33.66], [0.64, 2.34, 33.66], [0.1, 4.38, 31.68], [-1.23, 1.68, 31.68], [-1.11, 1.87, 29.77], [-1.82, 3.56, 29.74], [0.67, 2.34, 29.7], [0.05, 4.28, 27.62], [-1.17, 1.71, 27.74], [-1.45, 1.5, 25.93], [-1.53, 3.24, 25.48], [1.45, 2.56, 25.26], [-5.01, 6.98, 43.41], [0.05, 10.72, 43.46], [0.13, 10.9, 41.58], [5.85, 6.2, 41.57], [-4.44, 4.94, 41.57], [-5.02, 6.96, 39.56], [0.05, 10.73, 39.56], [0.15, 10.92, 37.6], [5.84, 6.16, 37.61], [-4.47, 4.92, 37.61], [-5.01, 6.96, 35.63], [0.05, 10.73, 35.63], [0.15, 10.92, 33.66], [5.84, 6.16, 33.66], [-4.47, 4.92, 33.66], [-5.01, 6.96, 31.68], [0.05, 10.73, 31.68], [0.16, 10.92, 29.71], [5.87, 6.19, 29.73], [-4.45, 4.92, 29.69], [-4.91, 7.06, 27.57], [-0.02, 10.66, 27.79], [0.1, 10.96, 25.81], [5.89, 6.26, 25.87], [-4.49, 4.89, 26.05], [2.67, 9.56, 43.41], [1.33, 6.84, 43.46], [1.41, 7.02, 41.58], [0.73, 8.78, 41.57], [3.23, 7.52, 41.57], [2.66, 9.54, 39.56], [1.33, 6.85, 39.56], [1.43, 7.05, 37.6], [0.73, 8.75, 37.61], [3.2, 7.51, 37.61], [2.66, 9.54, 35.63], [1.33, 6.85, 35.63], [1.43, 7.05, 33.66], [0.73, 8.75, 33.66], [3.2, 7.51, 33.66], [2.66, 9.54, 31.68], [1.33, 6.85, 31.68], [1.36, 7.06, 29.76], [0.72, 8.78, 29.78], [3.2, 7.5, 29.72], [2.59, 9.49, 27.74], [1.24, 7.06, 27.78], [1.19, 6.92, 25.94], [1.02, 8.75, 25.44], [3.29, 7.42, 25.89], [3.95, 5.68, 43.41], [2.61, 2.96, 43.46], [2.69, 3.14, 41.58], [2.01, 4.9, 41.57], [-1.89, 10.11, 41.57], [3.94, 5.67, 39.56], [2.61, 2.97, 39.56], [2.7, 3.17, 37.6], [2.01, 4.87, 37.61], [-1.91, 10.09, 37.61], [3.94, 5.67, 35.63], [2.61, 2.97, 35.63], [2.7, 3.17, 33.66], [2.01, 4.87, 33.66], [-1.91, 10.09, 33.66], [3.94, 5.67, 31.68], [2.61, 2.97, 31.68], [2.7, 3.18, 29.71], [1.99, 4.88, 29.69], [-1.92, 10.1, 29.77], [3.95, 5.65, 27.9], [2.73, 3.07, 27.72], [2.8, 3.59, 25.76], [2.03, 5.18, 26.12], [-1.63, 9.93, 25.65]], "largest_force_eV_per_A": 0.054}, "notes_on_the_results": {"warnings": ["In the slab of BaTiO₃, the elements' potentials have shifted from the bulk's by amounts that differ by 0.38 eV, and their mean places its edges."]}, "run_times": ["structure search with the learned potential PET-MAD and D3 (237 atoms): 732 s on 16 vCPUs (AMD EPYC).", "r²SCAN+rVV10 potentials and edges of a bulk crystal in our DFT code, 2 runs (4 to 5 atoms): 5 to 17 s each on 16 vCPUs (AMD EPYC, Intel Xeon).", "HSE06 band edges of a bulk crystal in our DFT code, 2 runs (4 to 5 atoms): 9 to 19 s each on 16 vCPUs (AMD EPYC, Intel Xeon).", "r²SCAN+rVV10 relaxation of a slab in our DFT code, 5 runs (112 to 237 atoms): 48 to 905 s each on 16 vCPUs (AMD EPYC).", "r²SCAN+rVV10 single point of a slab in our DFT code, 2 runs (237 atoms): 424 to 704 s each on 60 vCPUs (AMD EPYC, Intel Xeon).", "r²SCAN+rVV10 single point of a slab in our DFT code, 3 runs (112 to 125 atoms): 59 to 154 s each on 16 vCPUs (AMD EPYC)."]}